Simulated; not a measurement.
{"film": "amorphous In–Zn oxide (In:Zn = 2:1)", "defect": "one added F", "series": "Added F atoms in amorphous In–Zn oxide (In:Zn = 2:1), from site to site", "method": "Plane-wave PAW DFT in our DFT code, at the one k-point (¼, ¼, ¼) and at the film's own fixed lattice. r²SCAN found the structures, with the middle of a smooth cutoff at 330 eV in the searches and then at 540 eV. HSE06, DD-PBE0 and HISS are single points at those structures, at 510 eV. DD-PBE0 has 1/ε∞ = 0.246 of exact exchange, by the film's calculated ε∞, and HISS is a double range-separated hybrid. An even number of electrons was relaxed without spin, and then tested for a lower magnetic state in r²SCAN, but not in the hybrids. \"HSE06, relaxed\" is no single point, but has each structure converged again in HSE06. At each charge DFT relaxed starting structures about the site. Where a first round of those gave a form of the wanted sort, with an even number of electrons, a learned potential proposed more. The lowest form of that sort was taken, which needn't be the lowest in the cell. Where hops were searched, it then settled, step by step, into any lower minimum that it reaches with its charge kept, either over less than 0.2 eV or, if that minimum is no hop away, by a way no higher than its lowest hop. The film wasn't annealed about it. Only the ion F⁻ was searched, between the film's atoms or in the place of an O that it pushes out. The first starts lay within about 3.5 Å of the chosen O, and were followed wherever they relaxed to. A hop moves the defect by over 1.5 Å, or changes which anions are bonded to each other. It keeps its charge all the way, and in r²SCAN has a barrier back of at least 0.15 eV. Ways on which the charge leaves for a band weren't aimed at, and don't count. A move of under 2.5 Å counts only if the ion both loses a metal and gains one. Changing places with an O was hardly searched. A hop may only cross the void that it's in, and leaving that can take several times as much, so the lowest doesn't show how mobile it is. A hop's barrier is r²SCAN's highest saddle over the start, with no zero-point energy or correction for images. Where it has several, those within 0.1 eV of that one were tested too, and some lower ones, as where its prefactor is large. Its rate adds the waiting time over any of them that lengthens the wait by a quarter or more in some method. An untested one may still be the slowest. A rate is along that one way, and counts no time in any minimum but the start. A hop's end may fall further. A single hop may be undone, so these aren't the activation energies of diffusion. Climbing-image nudged elastic bands (NEBs) ran towards the likeliest neighbouring minima. A saddle was sought at each hump, and any that converged was relaxed down both sides, until saddles, or NEBs with no hump, joined the two ends, or a few rounds had run. The lowest hops found are given, with each sort of end in turn. Rates are from harmonic transition-state theory with quantum modes and no thermal expansion, times Skodje and Truhlar's tunnelling factor for a parabolic barrier. A prefactor is one saddle's rate divided by exp(−barrier/kT), so it includes the zero-point energy, which the barrier leaves out. Every method's rate has r²SCAN's prefactor, in which any other mode within 15 cm⁻¹ of zero counts as 15. The modes are the whole cell's, at the lower cutoff. Structures and charges are r²SCAN's. A way that was still unjoined after a few rounds of NEBs was dropped, unless those put it under every joined hop, in which case more were run. In, Ga and Zn count as bonded to O, F or N within 2.65, 2.35 and 2.5 Å, and to Cl within 0.35 more. Two anions are bonded within 2.1 Å, or 2.3 with Cl. A metal's count of O leaves out an added O₂. Its bond to O is broken or made if it passes that length by 0.15 Å on both sides.", "film's_making": "The film is modelled by 8 cubic, periodic and stoichiometric cells of 168 atoms, with no surface and no hydrogen of their own. A learned potential cooled each from a melt, at 30 K/ps from 1,900 to 700 K, at no pressure. Most compositions were cooled more slowly, but those like this one then tend to crystallise. r²SCAN relaxed the cells to zero pressure, though a cube keeps a shear stress of about 1 GPa, and aged them: it put a vacancy (neutral, and +2) or a proton at each O, or a hydride beside each metal atom, relaxed, undid that and relaxed again, and kept any form that was over 0.04 eV lower with no O–O or metal–metal bond. A wider search can still find lower ones. A sputtered or ALD film isn't made so, and its structure may differ.", "known_errors": "At 14 sites of seven such defects in two compositions, r²SCAN's search was repeated with about twice the starts and paths. Two, of F and Cl in an O's place, found lower starts and hadn't ended. Of the others' 14 lowest barriers, eight stayed within 0.05 eV, and six fell, by 3 to 23%, so a lower hop is often missed. Converged again in cells four times as large, in r²SCAN at the lower cutoff, 13 barriers moved by 0.06 eV (root mean square; 4% of their mean), and one of them by about 20%. Another, which moves 26 atoms, didn't converge there. At the same structures, 94 r²SCAN barriers, none of them O₂'s, differed in VASP by 0.05 eV (root mean square; 4% of their mean), and the oxide ion's by 9%. Against the RPA at the same structures, 131 barriers of F, Cl, N₂ and the oxide ion differed by 8% in r²SCAN, 4% in HSE06, 5% in DD-PBE0 and 14% in HISS (root mean squares, over their mean of 1.3 eV). These defects' prefactors weren't tested, and nor was the harmonic approximation.", "lab_check": "We know of no measured barrier or rate that is surely this defect's, so these values are unchecked.", "cell": {"atoms": "In48 Zn24 O96", "side_Å": 13.03, "film's_density_g/cm³": 6.48}, "site": "cell 3, site 109, an O that was chosen at random, apart from its cell's others", "charges": [{"charge": "−1", "start": {"it_is": "a fluoride ion", "its_anions": [{"atom": "F", "its_metals_(and_how_many_O_each_has)": "Zn at 2.16 Å (3 O), In at 2.25 Å (4 O), In at 2.35 Å (5 O)", "Bader_charge_e": -0.8}]}, "search": "42 relaxations at neighbouring places, 35 NEBs and 33 saddles, some of which may be the same", "hops": [{"hop": "F moves to another place", "its_move_Å": 1.81, "its_metals": {"kept": "none", "lost": "In2Zn", "gained": "In3"}, "saddles_on_the_way": 2, "film's_change": {"furthest_move": "F by 1.81 Å", "move_over_0.5_Å": "1 F, 1 O and 1 Zn", "bonds_broken": "1 In–O and 3 Zn–O", "bonds_made": "1 In–O and 1 Zn–O"}, "saddle": {"its_unstable_mode_moves_most": "F", "its_anions": [{"atom": "F", "its_metals_(and_how_many_O_each_has)": "In at 2.52 Å (5 O)", "Bader_charge_e": -0.84}], "atoms_within_3.5_Å_of_the_moving_F_xyz": "F 0.00 0.00 0.00; In -0.27 1.11 -2.24; In 2.25 -1.41 0.27; O -1.14 -0.85 -2.28; O 1.61 1.64 -1.50; O 2.22 0.03 1.72; Zn 0.65 0.12 2.74; In -2.66 -0.54 -0.80; O -1.80 -2.20 0.16; In -1.72 2.38 0.42; In -0.24 -2.55 -1.58; O -0.89 1.64 2.38; O -2.27 1.55 -1.49; O 1.82 -2.00 -1.68; In 2.66 1.74 0.48; O -3.06 0.70 0.90; Zn -0.61 -2.86 1.67; O -0.59 -1.34 3.10", "imaginary_wavenumber_cm⁻¹": 157}, "end": {"it_is": "a fluoride ion", "its_anions": [{"atom": "F", "its_metals_(and_how_many_O_each_has)": "In at 2.17 Å (5 O), In at 2.28 Å (5 O), In at 2.62 Å (6 O)", "Bader_charge_e": -0.81}]}, "end_over_the_start_eV": {"r²SCAN": 0.24, "HSE06": 0.21, "DD-PBE0": 0.21, "HISS": 0.14, "HSE06, relaxed": 0.21}, "barrier_eV": {"r²SCAN": 0.66, "HSE06": 0.67, "DD-PBE0": 0.67, "HISS": 0.72, "HSE06, relaxed": 0.67}, "barrier's_range_across_methods": {"eV": 0.06, "percent_of_their_mean": 8}, "zero-point_change_eV": -0.02, "rates": {"100 °C": {"prefactor_THz": 19.0, "log10_of_the_rate_per_second": {"r²SCAN": 4.3, "HSE06": 4.2, "DD-PBE0": 4.2, "HISS": 3.6, "HSE06, relaxed": 4.2}, "range_in_decades": 0.8}, "250 °C": {"prefactor_THz": 19.0, "log10_of_the_rate_per_second": {"r²SCAN": 6.9, "HSE06": 6.8, "DD-PBE0": 6.8, "HISS": 6.3, "HSE06, relaxed": 6.8}, "range_in_decades": 0.6}, "400 °C": {"prefactor_THz": 19.0, "log10_of_the_rate_per_second": {"r²SCAN": 8.3, "HSE06": 8.2, "DD-PBE0": 8.2, "HISS": 7.9, "HSE06, relaxed": 8.2}, "range_in_decades": 0.4}}}, {"hop": "F changes places with an O", "its_move_Å": 2.94, "its_metals": {"kept": "Zn", "lost": "In2", "gained": "InZn"}, "saddles_on_the_way": 2, "film's_change": {"furthest_move": "F by 2.94 Å", "move_over_0.5_Å": "1 F and 1 O", "bonds_broken": "1 In–O and 2 Zn–O", "bonds_made": "1 In–O"}, "saddle": {"its_unstable_mode_moves_most": "F", "its_anions": [{"atom": "F", "its_metals_(and_how_many_O_each_has)": "Zn at 1.93 Å (4 O), Zn at 2.15 Å (3 O), In at 2.20 Å (4 O), In at 2.44 Å (5 O)", "Bader_charge_e": -0.8}], "atoms_within_3.5_Å_of_the_moving_F_xyz": "F 0.00 0.00 0.00; Zn -1.57 -1.09 -0.28; Zn -0.25 1.89 1.00; In 1.54 0.48 -1.50; O 1.06 2.15 -0.33; In 1.27 -1.33 1.60; O 2.09 -1.24 -0.44; O -1.75 0.83 1.57; O -0.29 -2.46 0.74; O -0.68 -2.04 -1.91; O -2.73 -0.21 -1.68; In 0.93 -3.12 -0.93", "imaginary_wavenumber_cm⁻¹": 74}, "end": {"it_is": "a fluoride ion", "its_anions": [{"atom": "F", "its_metals_(and_how_many_O_each_has)": "Zn at 2.03 Å (3 O), In at 2.19 Å (5 O), Zn at 2.20 Å (4 O)", "Bader_charge_e": -0.81}]}, "end_over_the_start_eV": {"r²SCAN": -0.06, "HSE06": -0.06, "DD-PBE0": -0.06, "HISS": -0.05, "HSE06, relaxed": -0.05}, "barrier_eV": {"r²SCAN": 1.0, "HSE06": 0.92, "DD-PBE0": 0.93, "HISS": 0.81, "HSE06, relaxed": 0.91}, "barrier's_range_across_methods": {"eV": 0.19, "percent_of_their_mean": 21}, "zero-point_change_eV": 0.04, "rates": {"100 °C": {"prefactor_THz": 1.7, "log10_of_the_rate_per_second": {"r²SCAN": -1.3, "HSE06": -0.3, "DD-PBE0": -0.3, "HISS": 1.3, "HSE06, relaxed": -0.1}, "range_in_decades": 2.6}, "250 °C": {"prefactor_THz": 2.1, "log10_of_the_rate_per_second": {"r²SCAN": 2.7, "HSE06": 3.4, "DD-PBE0": 3.4, "HISS": 4.5, "HSE06, relaxed": 3.5}, "range_in_decades": 1.9}, "400 °C": {"prefactor_THz": 2.4, "log10_of_the_rate_per_second": {"r²SCAN": 4.9, "HSE06": 5.5, "DD-PBE0": 5.4, "HISS": 6.3, "HSE06, relaxed": 5.5}, "range_in_decades": 1.5}}}], "barriers_of_the_other_hops_that_were_found,_in_r²SCAN_at_the_lower_cutoff_eV": [1.5, 2.04], "notes": ["While its hops were searched, it settled 0.16 eV under the first search's lowest form, in r²SCAN, and they start from there."]}], "note_on_the_runs": "A run of rough relaxations has up to four, with the time of all and the steps of the longest.", "run_times": ["rough r²SCAN relaxations of a search, in our DFT code, 12 runs (169 atoms): 139 to 1,534 s each on 4 vCPUs (AMD EPYC, Intel Xeon).", "rough r²SCAN bands, with their saddles and descents, in our DFT code, 35 runs (169 atoms): 396 to 5,847 s each on 4 vCPUs (AMD EPYC, Intel Xeon).", "r²SCAN saddle search and single point, in our DFT code, 2 runs (169 atoms): 183 to 214 s each on 8 vCPUs (AMD EPYC).", "single points in HSE06, DD-PBE0, HISS, with the search for lower states, in our DFT code, 4 runs (169 atoms): 42 to 50 s each on one H100.", "HSE06 saddle search and single point, in our DFT code, 2 runs (169 atoms): 32 to 38 s each on one H100.", "r²SCAN relaxation and single point, in our DFT code, 2 runs (169 atoms): 148 to 202 s each on 8 vCPUs (AMD EPYC).", "HSE06 relaxation and single point, in our DFT code, 2 runs (169 atoms): 24 to 38 s each on one H100.", "the whole cell's rough r²SCAN force constants, by finite differences, in our DFT code, 3 runs (169 atoms): 192 to 202 s each on one H100."]}